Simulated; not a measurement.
{"series": "Core-level shifts of the host's atoms around a guest on a site of Be in wurtzite BeO", "what_changes": "the guest and the charge, and with them at times the shape or the kind of site", "about": "These values are gathered from the members' own records, and the series may have further members that aren't given here. A pair of members is compared in the methods that have both. The methods disagree on it if two put it in opposite orders, each by more than any stated margin, and it's otherwise too close to tell if one is within that margin. Signs are counted likewise. A percentage is null where the mean size is within the margin. Agreement between methods doesn't show that they're right.", "quantities": [{"quantity": "the O 1s shift of any O that is bonded to H, or else of the defect's own O, or else of the one whose bonds it changes most, or if our count of bonds finds none, of the one within 5.5 Å that has the largest initial-state shift, against its own site in the perfect crystal (or, if it's on none, the mean of the sites), in eV", "methods_and_checks": ["Each is a ΔSCF shift in VASP, with a whole core hole, on r²SCAN's structure in a cell of 224 sites, and is positive for a higher binding energy. A small v is a vacancy. This method missed its lab check: r²SCAN's shifts of hosts' atoms were a mean 56% off those measured for the same bonds at surfaces, at interfaces and in films, mostly too large at charged defects and too small at neutral ones, and its shifts of guests were 89% off. That of Si–H in silicon had the wrong sign, and no metal's line was checked."], "members": [{"member": "B_Be(+1)", "note": "The O is on or near a site of its own, 1.5 Å from the nearest part of the defect, and has 1 B at 1.51 Å and 3 Be at 1.73 Å.", "r²SCAN": 1.54, "HSE06": 1.55, "PBEsol": 1.52}, {"member": "B_Be(-1)", "note": "The O is on or near a site of its own, 1.5 Å from the nearest part of the defect, and has 1 B at 1.53 Å and 3 Be at 1.62 to 1.81 Å.", "r²SCAN": -0.61, "HSE06": -0.61, "PBEsol": -0.57}, {"member": "B_Be(-3)", "note": "The O is on or near a site of its own, 1.4 Å from the nearest part of the defect, and has 1 B at 1.38 Å and 2 Be at 1.53 to 1.57 Å.", "r²SCAN": -2.75, "HSE06": -2.75, "PBEsol": -2.65}, {"member": "Li_Be(-1)", "note": "The O is on or near a site of its own, 1.8 Å from the nearest part of the defect, and has 3 Be at 1.58 Å and 1 Li at 1.81 Å.", "r²SCAN": -1.47, "HSE06": -1.5, "PBEsol": -1.46}], "agreement": {"margin": 0.1, "all methods": {"on_each_member's_sign": {"agree": 4, "disagree": 0}, "on_each_pair's_order": {"agree": 6, "disagree": 0}}, "HSE06 against r²SCAN": {"on_each_member's_sign": {"agree": 4, "disagree": 0}, "on_each_pair's_order": {"agree": 6, "disagree": 0}, "mean_difference": -0.005, "mean_absolute_difference_as_percent_of_the_mean_size": 0.6, "mean_absolute_difference_in_changes_between_members_as_percent_of_their_mean_size": 0.9}, "PBEsol against r²SCAN": {"on_each_member's_sign": {"agree": 4, "disagree": 0}, "on_each_pair's_order": {"agree": 6, "disagree": 0}, "mean_difference": 0.0325, "mean_absolute_difference_as_percent_of_the_mean_size": 2.7, "mean_absolute_difference_in_changes_between_members_as_percent_of_their_mean_size": 2.8}}}, {"quantity": "the Be 1s shift of the defect's own Be, or else of the one whose bonds it changes most, or if our count of bonds finds none, of the one within 5.5 Å that has the largest initial-state shift, against its own site in the perfect crystal (or, if it's on none, the mean of the sites), in eV", "methods_and_checks": ["Each is a ΔSCF shift in VASP, with a whole core hole, on r²SCAN's structure in a cell of 224 sites, and is positive for a higher binding energy. A small v is a vacancy. This method missed its lab check: r²SCAN's shifts of hosts' atoms were a mean 56% off those measured for the same bonds at surfaces, at interfaces and in films, mostly too large at charged defects and too small at neutral ones, and its shifts of guests were 89% off. That of Si–H in silicon had the wrong sign, and no metal's line was checked. For Be 1s, r²SCAN's initial-state shifts are rough, and so are its screening parts. The whole shifts aren't affected."], "members": [{"member": "B_Be(+1)", "note": "The Be is on or near a site of its own, 2.7 Å from the nearest part of the defect, and has 4 O at 1.63 to 1.72 Å. It was chosen for its initial-state shift.", "r²SCAN": 0.81, "HSE06": 0.82, "PBEsol": 0.8}, {"member": "B_Be(-1)", "note": "The Be is on or near a site of its own, 1.8 Å from the nearest part of the defect, and has 4 O at 1.64 to 1.94 Å, 1 B at 1.84 Å and 1 Be at 2.10 Å.", "r²SCAN": -1.39, "HSE06": -1.33, "PBEsol": -1.36}, {"member": "B_Be(-3)", "note": "The Be is on or near a site of its own, 1.8 Å from the nearest part of the defect, and has 3 O at 1.62 to 1.70 Å, 1 B at 1.77 Å and 2 Be at 2.12 to 2.28 Å.", "r²SCAN": -3.12, "HSE06": -3.1, "PBEsol": -3.03}, {"member": "Li_Be(-1)", "note": "The Be is on or near a site of its own, 2.7 Å from the nearest part of the defect, and has 4 O at 1.58 to 1.67 Å. It was chosen for its initial-state shift.", "r²SCAN": -0.81, "HSE06": -0.82, "PBEsol": -0.8}], "agreement": {"margin": 0.1, "all methods": {"on_each_member's_sign": {"agree": 4, "disagree": 0}, "on_each_pair's_order": {"agree": 6, "disagree": 0}}, "HSE06 against r²SCAN": {"on_each_member's_sign": {"agree": 4, "disagree": 0}, "on_each_pair's_order": {"agree": 6, "disagree": 0}, "mean_difference": 0.02, "mean_absolute_difference_as_percent_of_the_mean_size": 1.6, "mean_absolute_difference_in_changes_between_members_as_percent_of_their_mean_size": 1.8}, "PBEsol against r²SCAN": {"on_each_member's_sign": {"agree": 4, "disagree": 0}, "on_each_pair's_order": {"agree": 6, "disagree": 0}, "mean_difference": 0.03, "mean_absolute_difference_as_percent_of_the_mean_size": 2.3, "mean_absolute_difference_in_changes_between_members_as_percent_of_their_mean_size": 2.6}}}]}